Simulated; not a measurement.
{"material": "Pm-3m Ca₃BiN(110) on P2₁/c La₂SiO₅(100)", "family": "junctions of semiconductors and insulators", "design": {"substrate": "La2SiO5", "film": "Ca3BiN", "fit": 1}, "method": "One abrupt interface between two stoichiometric slabs in vacuum, at 0 K, with the film strained to the substrate. Indices are on the axes of each space group's standard setting. Each crystal was relaxed beforehand in r²SCAN+rVV10 in VASP. The learned potential PET-MAD ranked its faces and endings, and with D3 chose the arrangement, and but for magnetic metals and some other magnets set the film's thinning and inner displacements and each slab's far face, which DFT holds as they are. r²SCAN+rVV10 in our DFT code (PAW, 480 eV, dipole correction) relaxed up to 6 Å on each side of the interface, and the same atoms of each slab alone, for up to three pairs of endings. The values are those of the pair with the highest work of separation less the cost of its two cuts, which is the potential's less what the bare slabs gain in DFT. Band edges are those of the unstrained bulk crystals in HSE06, plus any spin–orbit shift, lined up by the atoms' potentials in each slab's middle, and followed to the interface along any field there. The spin–orbit shifts of Ca₃BiN are HSE06's own, on that build. They're how far the whole zone's edges move, against the mean potential, when the coupling is turned on. The spin–orbit shifts of La₂SiO₅ are from r²SCAN in VASP.", "check_against_measurements": {"summary": "The valence offsets were compared with published measurements on 103 pairs, whatever face was measured, and the conduction offsets on 40, many of them derived from measured gaps. They were 0.91 and 0.93 eV off (root mean square). Half of the valence offsets were within 0.38 eV, but 19 missed by over 1 eV, and the worst by 3.9 eV. Sorted afterwards, those with a face that is said to be made neutral by a partly filled plane, or with a warning of a field, did no better than predicting no change, and those with a gap of over 6 eV were about 1.2 eV off. The work and the dipole are unchecked. About a fifth of the library was added after this comparison: most of its magnets, ordered alloys and semimetals, every crystal of over 24 atoms, and those with Pr, Nd or a noble gas.", "properties": {"valence offset": {"bar": "missed, with a mean error in a change of 0.92 eV, against a bar of 0.35 and 1.76 for predicting no change", "least_change_taken_as_resolved": "0.95 eV"}, "conduction offset": {"bar": "missed, with a mean error in a change of 0.70 eV, against a bar of 0.35 and 1.42 for predicting no change", "least_change_taken_as_resolved": "0.95 eV"}}}, "warnings": ["Only those faces of La₂SiO₅ that have small cells were tried, so it may have one of lower energy.", "Nothing tests how far the two crystals would react in time, or whether this interface could be grown. Other faces, endings or oxygen contents can give very different values."], "caution": "Some of these results are doubtful; see the notes after them.", "substrate": {"formula": "La2SiO5", "space_group": "P2_1/c", "lattice_lengths_A": [9.279, 7.502, 7.012], "face": "(100)", "cells_in_the_ending": 1, "outer_planes_before_relaxing": "La₂O₂, O₂ at 0.4 Å, Si₂O₂ at 1.0 Å, O₄ at 2.6 Å", "on_the_relaxed_bare_face": "each element's outermost atom lies at a depth of 0.0 Å for O, 0.1 Å for La and 0.6 Å for Si", "hse06_gap_eV": 6.24, "r2scan_rvv10_gap_without_spin_orbit_coupling_eV": 5.07, "spin_orbit_coupling_included": true, "bare_ionisation_energy_eV": 6.04, "bare_electron_affinity_eV": -0.2}, "film": {"formula": "Ca3BiN", "space_group": "Pm-3m", "lattice_lengths_A": [4.877, 4.877, 4.877], "face": "(110)", "cells_in_the_ending": 1, "outer_planes_before_relaxing": "Ca, CaBiN at 1.7 Å (the cut goes through a plane of Ca₂, and leaves it partly filled, with Ca)", "on_the_relaxed_bare_face": "each element's outermost atom lies at a depth of 0.0 Å for Ca, 1.3 Å for Bi and 1.4 Å for N", "note": "The lattice lengths are the unstrained crystal's, and the bare levels the strained film's.", "hse06_gap_eV": 0.6, "r2scan_rvv10_gap_without_spin_orbit_coupling_eV": 0.7, "spin_orbit_coupling_included": true, "bare_ionisation_energy_eV": 1.92, "bare_electron_affinity_eV": 1.31}, "fit": "3 cells of Ca₃BiN(110) on 2 of La₂SiO₅(100), with [1-10] along [001], in 105.2 Å² and 297 atoms; the film is strained by +2.5% and +1.7% in the plane and −0.8% along its normal", "values": {"valence_offset_eV": 4.45, "conduction_offset_eV": -1.19, "work_of_separation_J_per_m2": 0.96, "shortest_distance_across_A": 2.27, "interface_dipole_eV": 0.32, "alignment": "straddling (type I), with the lower conduction edge in Ca₃BiN and the higher valence edge in Ca₃BiN"}, "standard_errors": {}, "definitions": {"valence_offset_eV": "The film's valence edge less the substrate's.", "conduction_offset_eV": "The film's conduction edge less the substrate's.", "work_of_separation_J_per_m2": "The energy to part the interface into two relaxed slabs, with the film still strained.", "shortest_distance_across_A": "The shortest distance between an atom of the substrate and one of the film.", "interface_dipole_eV": "How far joining raises the film's levels against the substrate's, from where a common vacuum level puts them."}, "search": ["the learned potential PET-MAD, with D3's dispersion, relaxed 32 placings, and has a work of separation of 0.96 J/m² for this one", "La₂SiO₅ ends, before relaxing and in one cell of its face, in La₂O₂, O₂ at 0.4 Å, Si₂O₂ at 1.0 Å, O₄ at 2.6 Å", "Ca₃BiN ends, before relaxing and in one cell of its face, in Ca, CaBiN at 1.7 Å (the cut goes through a plane of Ca₂, and leaves it partly filled, with Ca)"], "other_endings": [], "bonding": "shortest distance across 2.27 Å (N–La, the film's atom first); contacts within 1.17 times their covalent radii and 0.7 Å of both atoms' shortest: N–La 1.0 per nm² at 2.27 Å, Ca–O 7.6 per nm² at 2.28–2.81 Å, Ca–Si 1.9 per nm² at 2.95–3.04 Å, Bi–La 1.9 per nm² at 3.34–3.90 Å, Ca–La 1.0 per nm² at 3.75 Å", "structure": {"cell_A": [[7.012, 0.0, 0.0], [0.0, 15.003, 0.0], [0.0, 0.0, 64.0]], "symbols": "O O La La O O Si Si O O O O O O La La La La O O O O O O Si Si O O La La O O O O La La O O Si Si O O O O O O La La La La O O O O O O Si Si O O La La O O O O La La O O Si Si O O O O O O La La La La O O O O O O Si Si O O La La O O O O La La O O Si Si O O O O O O La La La La O O O O O O Si Si O O La La O O O O La La O O Si Si O O O O O O La La La La O O O O O O Si Si O O La La O O O O La La O O Si Si O O O O O O La La La La O O O O O O Si Si O O La La O O Ca Ca Bi N Ca Ca Ca Bi N Ca Ca Ca Bi N Ca Ca Ca Bi N Ca Ca Ca Bi N Ca Ca Ca Bi N Ca Ca Ca Bi N Ca Ca Ca Bi N Ca Ca Ca Bi N Ca Ca Ca Bi N Ca Ca Ca Bi N Ca Ca Ca Bi N Ca Ca Ca Bi N Ca Ca Ca Bi N Ca Ca Ca Bi N Ca Ca Ca Bi N Ca Ca Ca Bi N Ca Ca Ca Bi N Ca Ca Ca Bi N Ca Ca Ca Bi N Ca Ca Ca Bi N Ca", "substrate_atoms": 192, "positions_from_the_learned_potential_A": [[3.19, 2.06, 7.4], [6.69, 1.68, 7.41], [3.08, 4.42, 7.38], [6.58, 6.83, 7.38], [5.38, 4.18, 7.36], [1.88, 7.06, 7.36], [3.0, 0.57, 7.99], [6.5, 3.17, 8.0], [0.81, 4.18, 8.03], [4.32, 7.07, 8.03], [2.75, 0.82, 9.64], [6.26, 2.93, 9.64], [3.13, 4.63, 9.63], [6.64, 6.61, 9.63], [0.79, 4.69, 10.52], [4.3, 6.56, 10.51], [4.02, 2.74, 10.76], [0.52, 1.01, 10.76], [1.76, 2.82, 11.65], [5.26, 0.93, 11.64], [2.02, 6.49, 11.71], [5.53, 4.76, 11.71], [4.12, 3.22, 13.23], [0.61, 0.53, 13.23], [1.83, 6.92, 13.28], [5.33, 4.34, 13.28], [6.6, 3.47, 13.85], [3.09, 0.28, 13.85], [1.92, 2.6, 14.07], [5.43, 1.15, 14.07], [1.59, 5.65, 14.23], [5.09, 5.61, 14.23], [0.29, 1.86, 15.86], [3.79, 1.89, 15.86], [6.96, 4.91, 16.02], [3.46, 6.35, 16.02], [2.29, 4.03, 16.24], [5.79, 7.22, 16.24], [0.05, 0.58, 16.82], [3.55, 3.17, 16.82], [4.77, 4.28, 16.87], [1.26, 6.97, 16.87], [6.86, 0.99, 18.39], [3.36, 2.76, 18.39], [0.12, 4.7, 18.45], [3.62, 6.55, 18.45], [4.86, 4.69, 19.34], [1.36, 6.57, 19.34], [1.06, 2.82, 19.55], [4.57, 0.94, 19.55], [5.81, 2.8, 20.44], [2.3, 0.95, 20.44], [6.07, 6.51, 20.49], [2.57, 4.74, 20.49], [1.16, 3.22, 22.02], [4.66, 0.53, 22.02], [5.88, 6.92, 22.07], [2.37, 4.34, 22.07], [3.64, 3.47, 22.65], [0.13, 0.28, 22.65], [5.97, 2.6, 22.87], [2.47, 1.15, 22.87], [5.64, 5.65, 23.03], [2.13, 5.61, 23.03], [4.34, 1.86, 24.66], [0.83, 1.89, 24.66], [4.0, 4.91, 24.82], [0.5, 6.35, 24.82], [6.34, 4.03, 25.03], [2.83, 7.22, 25.03], [4.1, 0.58, 25.61], [0.59, 3.17, 25.61], [1.8, 4.28, 25.66], [5.31, 6.97, 25.66], [3.91, 1.02, 27.18], [0.39, 2.74, 27.18], [4.19, 4.64, 27.27], [0.64, 6.5, 27.24], [1.9, 4.68, 28.07], [5.41, 6.47, 28.11], [5.11, 2.78, 28.46], [1.52, 0.94, 28.47], [2.75, 2.81, 29.36], [6.25, 0.92, 29.3], [3.12, 6.52, 29.22], [6.75, 4.51, 29.37], [5.08, 3.49, 31.01], [1.38, 0.03, 31.05], [2.94, 6.97, 30.79], [6.42, 4.44, 30.98], [0.47, 3.67, 31.97], [3.76, 14.89, 31.85], [2.85, 3.35, 31.6], [6.07, 0.3, 31.78], [2.65, 5.63, 31.65], [6.36, 5.98, 31.49], [3.19, 9.56, 7.4], [6.69, 9.19, 7.41], [3.08, 11.92, 7.38], [6.58, 14.33, 7.38], [5.38, 11.69, 7.36], [1.88, 14.56, 7.36], [3.0, 8.07, 7.99], [6.5, 10.67, 8.0], [0.81, 11.68, 8.03], [4.32, 14.57, 8.03], [2.75, 8.32, 9.64], [6.26, 10.43, 9.64], [3.13, 12.14, 9.63], [6.64, 14.11, 9.63], [0.79, 12.2, 10.52], [4.3, 14.06, 10.51], [4.02, 10.24, 10.76], [0.52, 8.51, 10.76], [1.76, 10.32, 11.65], [5.26, 8.43, 11.64], [2.02, 13.99, 11.71], [5.53, 12.26, 11.71], [4.12, 10.72, 13.23], [0.61, 8.03, 13.23], [1.83, 14.42, 13.28], [5.33, 11.84, 13.28], [6.6, 10.97, 13.85], [3.09, 7.78, 13.85], [1.92, 10.1, 14.07], [5.43, 8.66, 14.07], [1.59, 13.15, 14.23], [5.09, 13.11, 14.23], [0.29, 9.36, 15.86], [3.79, 9.4, 15.86], [6.96, 12.41, 16.02], [3.46, 13.85, 16.02], [2.29, 11.53, 16.24], [5.79, 14.72, 16.24], [0.05, 8.09, 16.82], [3.55, 10.67, 16.82], [4.77, 11.78, 16.87], [1.26, 14.47, 16.87], [6.86, 8.5, 18.39], [3.36, 10.26, 18.39], [0.12, 12.2, 18.45], [3.62, 14.05, 18.45], [4.86, 12.19, 19.34], [1.36, 14.07, 19.34], [1.06, 10.32, 19.55], [4.57, 8.44, 19.55], [5.81, 10.3, 20.44], [2.3, 8.45, 20.44], [6.07, 14.01, 20.49], [2.57, 12.25, 20.49], [1.16, 10.72, 22.02], [4.66, 8.03, 22.02], [5.88, 14.42, 22.07], [2.37, 11.84, 22.07], [3.64, 10.97, 22.65], [0.13, 7.78, 22.65], [5.97, 10.1, 22.87], [2.47, 8.66, 22.87], [5.64, 13.15, 23.03], [2.13, 13.11, 23.03], [4.34, 9.36, 24.66], [0.83, 9.4, 24.66], [4.0, 12.41, 24.82], [0.5, 13.85, 24.82], [6.34, 11.53, 25.03], [2.83, 14.72, 25.03], [4.1, 8.09, 25.61], [0.59, 10.67, 25.61], [1.8, 11.78, 25.66], [5.31, 14.47, 25.66], [3.93, 8.48, 27.18], [0.39, 10.29, 27.19], [4.15, 12.21, 27.3], [0.66, 14.05, 27.31], [1.91, 12.24, 28.24], [5.39, 14.07, 28.09], [5.13, 10.32, 28.29], [1.63, 8.42, 28.23], [2.85, 10.24, 29.14], [6.36, 8.42, 29.12], [3.15, 14.3, 29.25], [6.63, 12.28, 29.5], [5.19, 10.62, 30.81], [1.67, 8.02, 30.73], [2.75, 14.13, 30.84], [6.44, 11.68, 31.01], [0.58, 10.59, 31.47], [4.14, 7.95, 31.25], [2.98, 10.22, 31.45], [6.4, 8.36, 31.38], [2.56, 12.54, 30.99], [6.26, 12.79, 32.17], [0.96, 5.58, 56.64], [5.97, 3.08, 55.28], [2.49, 3.08, 55.34], [6.25, 5.58, 55.27], [4.22, 5.58, 53.83], [0.75, 5.58, 53.46], [2.62, 3.08, 51.92], [6.05, 3.08, 51.89], [2.6, 5.58, 51.9], [0.85, 5.58, 50.22], [4.35, 5.58, 50.22], [6.11, 3.08, 48.51], [2.6, 3.08, 48.51], [6.11, 5.58, 48.51], [4.35, 5.58, 46.8], [0.85, 5.58, 46.8], [2.6, 3.08, 45.09], [6.11, 3.08, 45.09], [2.6, 5.58, 45.09], [0.85, 5.58, 43.38], [4.35, 5.58, 43.38], [6.11, 3.08, 41.67], [2.6, 3.08, 41.67], [6.11, 5.58, 41.67], [4.35, 5.58, 39.95], [0.85, 5.58, 39.95], [2.61, 3.1, 38.27], [6.12, 3.02, 38.21], [2.62, 5.56, 38.27], [0.83, 5.53, 36.61], [4.38, 5.47, 36.29], [6.32, 3.1, 34.35], [2.74, 3.04, 34.91], [6.29, 5.59, 34.93], [0.91, 5.72, 33.29], [0.96, 10.58, 56.64], [5.97, 8.08, 55.28], [2.49, 8.08, 55.34], [6.25, 10.58, 55.27], [4.22, 10.58, 53.83], [0.75, 10.58, 53.46], [2.62, 8.08, 51.92], [6.05, 8.08, 51.89], [2.6, 10.58, 51.9], [0.85, 10.58, 50.22], [4.35, 10.58, 50.22], [6.11, 8.08, 48.51], [2.6, 8.08, 48.51], [6.11, 10.58, 48.51], [4.35, 10.58, 46.8], [0.85, 10.58, 46.8], [2.6, 8.08, 45.09], [6.11, 8.08, 45.09], [2.6, 10.58, 45.09], [0.85, 10.58, 43.38], [4.35, 10.58, 43.38], [6.11, 8.08, 41.67], [2.6, 8.08, 41.67], [6.11, 10.58, 41.67], [4.35, 10.58, 39.95], [0.85, 10.58, 39.95], [2.62, 8.07, 38.21], [6.07, 8.06, 38.32], [2.58, 10.58, 38.34], [0.7, 10.65, 36.76], [4.2, 10.6, 36.41], [6.01, 8.11, 35.09], [2.38, 8.26, 34.75], [6.1, 10.59, 34.99], [0.81, 10.94, 33.71], [0.96, 0.58, 56.64], [5.97, 13.08, 55.28], [2.49, 13.08, 55.34], [6.25, 0.58, 55.27], [4.22, 0.58, 53.83], [0.75, 0.58, 53.46], [2.62, 13.08, 51.92], [6.05, 13.08, 51.89], [2.6, 0.58, 51.9], [0.85, 0.58, 50.22], [4.35, 0.58, 50.22], [6.11, 13.08, 48.51], [2.6, 13.08, 48.51], [6.11, 0.58, 48.51], [4.35, 0.58, 46.8], [0.85, 0.58, 46.8], [2.6, 13.08, 45.09], [6.11, 13.08, 45.09], [2.6, 0.58, 45.09], [0.85, 0.58, 43.38], [4.35, 0.58, 43.38], [6.11, 13.08, 41.67], [2.6, 13.08, 41.67], [6.11, 0.58, 41.67], [4.35, 0.58, 39.95], [0.85, 0.58, 39.95], [2.61, 13.06, 38.33], [6.06, 13.16, 38.26], [2.59, 0.59, 38.24], [0.84, 0.54, 36.53], [4.22, 0.59, 36.58], [5.79, 13.05, 34.47], [2.61, 13.0, 35.15], [6.61, 0.59, 33.98], [1.93, 0.33, 33.4]], "relaxed_positions_A": [[3.19, 2.06, 7.4], [6.69, 1.68, 7.41], [3.08, 4.42, 7.38], [6.58, 6.83, 7.38], [5.38, 4.18, 7.36], [1.88, 7.06, 7.36], [3.0, 0.57, 7.99], [6.5, 3.17, 8.0], [0.81, 4.18, 8.03], [4.32, 7.07, 8.03], [2.75, 0.82, 9.64], [6.26, 2.93, 9.64], [3.13, 4.63, 9.63], [6.64, 6.61, 9.63], [0.79, 4.69, 10.52], [4.3, 6.56, 10.51], [4.02, 2.74, 10.76], [0.52, 1.01, 10.76], [1.76, 2.82, 11.65], [5.26, 0.93, 11.64], [2.02, 6.49, 11.71], [5.53, 4.76, 11.71], [4.12, 3.22, 13.23], [0.61, 0.53, 13.23], [1.83, 6.92, 13.28], [5.33, 4.34, 13.28], [6.6, 3.47, 13.85], [3.09, 0.28, 13.85], [1.92, 2.6, 14.07], [5.43, 1.15, 14.07], [1.59, 5.65, 14.23], [5.09, 5.61, 14.23], [0.29, 1.86, 15.86], [3.79, 1.89, 15.86], [6.96, 4.91, 16.02], [3.46, 6.35, 16.02], [2.29, 4.03, 16.24], [5.79, 7.22, 16.24], [0.05, 0.58, 16.82], [3.55, 3.17, 16.82], [4.77, 4.28, 16.87], [1.26, 6.97, 16.87], [6.86, 0.99, 18.39], [3.36, 2.76, 18.39], [0.12, 4.7, 18.45], [3.62, 6.55, 18.45], [4.86, 4.69, 19.34], [1.36, 6.57, 19.34], [1.06, 2.82, 19.55], [4.57, 0.94, 19.55], [5.81, 2.8, 20.44], [2.3, 0.95, 20.44], [6.07, 6.51, 20.49], [2.57, 4.74, 20.49], [1.16, 3.22, 22.02], [4.66, 0.53, 22.02], [5.88, 6.92, 22.07], [2.37, 4.34, 22.07], [3.64, 3.47, 22.65], [0.13, 0.28, 22.65], [5.97, 2.6, 22.87], [2.47, 1.15, 22.87], [5.64, 5.65, 23.03], [2.13, 5.61, 23.03], [4.34, 1.86, 24.66], [0.83, 1.89, 24.66], [4.0, 4.91, 24.82], [0.5, 6.35, 24.82], [6.34, 4.03, 25.03], [2.83, 7.22, 25.03], [4.1, 0.58, 25.61], [0.59, 3.17, 25.61], [1.8, 4.28, 25.66], [5.31, 6.97, 25.66], [3.9, 1.02, 27.18], [0.39, 2.74, 27.18], [4.19, 4.64, 27.25], [0.64, 6.5, 27.22], [1.9, 4.68, 28.08], [5.41, 6.48, 28.12], [5.11, 2.78, 28.47], [1.52, 0.94, 28.5], [2.76, 2.83, 29.35], [6.25, 0.92, 29.29], [3.12, 6.5, 29.21], [6.75, 4.54, 29.35], [5.09, 3.49, 30.98], [1.39, 0.06, 31.05], [2.92, 6.97, 30.78], [6.42, 4.45, 30.97], [0.48, 3.68, 31.94], [3.76, 14.85, 31.87], [2.86, 3.38, 31.62], [6.07, 0.29, 31.85], [2.63, 5.66, 31.66], [6.34, 5.98, 31.48], [3.19, 9.56, 7.4], [6.69, 9.19, 7.41], [3.08, 11.92, 7.38], [6.58, 14.33, 7.38], [5.38, 11.69, 7.36], [1.88, 14.56, 7.36], [3.0, 8.07, 7.99], [6.5, 10.67, 8.0], [0.81, 11.68, 8.03], [4.32, 14.57, 8.03], [2.75, 8.32, 9.64], [6.26, 10.43, 9.64], [3.13, 12.14, 9.63], [6.64, 14.11, 9.63], [0.79, 12.2, 10.52], [4.3, 14.06, 10.51], [4.02, 10.24, 10.76], [0.52, 8.51, 10.76], [1.76, 10.32, 11.65], [5.26, 8.43, 11.64], [2.02, 13.99, 11.71], [5.53, 12.26, 11.71], [4.12, 10.72, 13.23], [0.61, 8.03, 13.23], [1.83, 14.42, 13.28], [5.33, 11.84, 13.28], [6.6, 10.97, 13.85], [3.09, 7.78, 13.85], [1.92, 10.1, 14.07], [5.43, 8.66, 14.07], [1.59, 13.15, 14.23], [5.09, 13.11, 14.23], [0.29, 9.36, 15.86], [3.79, 9.4, 15.86], [6.96, 12.41, 16.02], [3.46, 13.85, 16.02], [2.29, 11.53, 16.24], [5.79, 14.72, 16.24], [0.05, 8.09, 16.82], [3.55, 10.67, 16.82], [4.77, 11.78, 16.87], [1.26, 14.47, 16.87], [6.86, 8.5, 18.39], [3.36, 10.26, 18.39], [0.12, 12.2, 18.45], [3.62, 14.05, 18.45], [4.86, 12.19, 19.34], [1.36, 14.07, 19.34], [1.06, 10.32, 19.55], [4.57, 8.44, 19.55], [5.81, 10.3, 20.44], [2.3, 8.45, 20.44], [6.07, 14.01, 20.49], [2.57, 12.25, 20.49], [1.16, 10.72, 22.02], [4.66, 8.03, 22.02], [5.88, 14.42, 22.07], [2.37, 11.84, 22.07], [3.64, 10.97, 22.65], [0.13, 7.78, 22.65], [5.97, 10.1, 22.87], [2.47, 8.66, 22.87], [5.64, 13.15, 23.03], [2.13, 13.11, 23.03], [4.34, 9.36, 24.66], [0.83, 9.4, 24.66], [4.0, 12.41, 24.82], [0.5, 13.85, 24.82], [6.34, 11.53, 25.03], [2.83, 14.72, 25.03], [4.1, 8.09, 25.61], [0.59, 10.67, 25.61], [1.8, 11.78, 25.66], [5.31, 14.47, 25.66], [3.92, 8.48, 27.18], [0.38, 10.29, 27.19], [4.15, 12.21, 27.28], [0.66, 14.07, 27.3], [1.91, 12.25, 28.26], [5.39, 14.07, 28.11], [5.13, 10.33, 28.3], [1.62, 8.42, 28.23], [2.85, 10.25, 29.12], [6.35, 8.41, 29.1], [3.15, 14.29, 29.26], [6.62, 12.3, 29.51], [5.18, 10.63, 30.81], [1.65, 8.02, 30.7], [2.74, 14.11, 30.85], [6.44, 11.68, 31.02], [0.57, 10.57, 31.46], [4.12, 7.97, 31.21], [2.97, 10.21, 31.43], [6.38, 8.35, 31.38], [2.5, 12.53, 30.97], [6.29, 12.77, 32.21], [0.97, 5.58, 56.68], [5.97, 3.08, 55.32], [2.49, 3.08, 55.37], [6.26, 5.57, 55.3], [4.23, 5.57, 53.86], [0.76, 5.57, 53.5], [2.63, 3.08, 51.95], [6.05, 3.07, 51.93], [2.61, 5.57, 51.94], [0.85, 5.57, 50.26], [4.36, 5.57, 50.26], [6.11, 3.07, 48.55], [2.61, 3.07, 48.55], [6.11, 5.57, 48.55], [4.36, 5.57, 46.84], [0.85, 5.57, 46.84], [2.61, 3.07, 45.12], [6.11, 3.07, 45.12], [2.61, 5.57, 45.12], [0.85, 5.57, 43.41], [4.36, 5.57, 43.41], [6.11, 3.07, 41.7], [2.61, 3.07, 41.7], [6.11, 5.57, 41.7], [4.36, 5.57, 39.99], [0.85, 5.57, 39.99], [2.61, 3.1, 38.3], [6.12, 3.01, 38.2], [2.62, 5.56, 38.28], [0.85, 5.55, 36.64], [4.37, 5.47, 36.33], [6.3, 3.1, 34.47], [2.74, 3.03, 34.93], [6.31, 5.59, 34.96], [0.89, 5.71, 33.31], [0.97, 10.58, 56.68], [5.97, 8.08, 55.32], [2.49, 8.08, 55.37], [6.26, 10.57, 55.3], [4.23, 10.58, 53.86], [0.76, 10.57, 53.5], [2.63, 8.08, 51.95], [6.05, 8.08, 51.93], [2.61, 10.57, 51.94], [0.85, 10.57, 50.26], [4.36, 10.57, 50.26], [6.11, 8.07, 48.55], [2.61, 8.07, 48.55], [6.11, 10.57, 48.55], [4.36, 10.57, 46.84], [0.85, 10.57, 46.84], [2.61, 8.07, 45.12], [6.11, 8.07, 45.12], [2.61, 10.57, 45.12], [0.85, 10.57, 43.41], [4.36, 10.57, 43.41], [6.11, 8.07, 41.7], [2.61, 8.07, 41.7], [6.11, 10.57, 41.7], [4.36, 10.57, 39.99], [0.85, 10.57, 39.99], [2.62, 8.06, 38.25], [6.07, 8.06, 38.34], [2.58, 10.57, 38.35], [0.72, 10.63, 36.78], [4.2, 10.6, 36.44], [6.04, 8.11, 35.11], [2.42, 8.26, 34.76], [6.13, 10.6, 35.02], [0.82, 10.95, 33.69], [0.97, 0.58, 56.68], [5.97, 13.08, 55.32], [2.49, 13.08, 55.37], [6.26, 0.57, 55.3], [4.23, 0.57, 53.86], [0.76, 0.57, 53.5], [2.63, 13.08, 51.95], [6.05, 13.08, 51.93], [2.61, 0.57, 51.94], [0.85, 0.57, 50.26], [4.36, 0.57, 50.26], [6.11, 13.07, 48.55], [2.61, 13.07, 48.55], [6.11, 0.57, 48.55], [4.36, 0.57, 46.84], [0.85, 0.57, 46.84], [2.61, 13.07, 45.12], [6.11, 13.07, 45.12], [2.61, 0.57, 45.12], [0.85, 0.57, 43.41], [4.36, 0.57, 43.41], [6.11, 13.07, 41.7], [2.61, 13.07, 41.7], [6.11, 0.57, 41.7], [4.36, 0.57, 39.99], [0.85, 0.57, 39.99], [2.61, 13.05, 38.36], [6.07, 13.15, 38.25], [2.6, 0.59, 38.26], [0.86, 0.53, 36.57], [4.22, 0.59, 36.62], [5.79, 13.03, 34.53], [2.6, 13.02, 35.17], [6.64, 0.59, 34.03], [1.95, 0.34, 33.41]], "largest_force_eV_per_A": 0.026}, "notes_on_the_results": {"warnings": ["Ca₃BiN's bare levels, and so the dipole, are those of its partly filled plane, and may be far from a real surface's. So may the line-up, where the crystals hardly bond.", "The comparison with measurements had no search of the whole zone, and took every spin–orbit shift from r²SCAN, so it doesn't test how the edges of Ca₃BiN are found here."]}, "run_times": ["structure search with the learned potential PET-MAD and D3 (297 atoms): 963 s on 16 vCPUs (AMD EPYC).", "r²SCAN+rVV10 potentials and edges of a bulk crystal in our DFT code, 2 runs (5 to 32 atoms): 5 to 19 s each on 16 vCPUs (AMD EPYC, Intel Xeon).", "HSE06 band edges of a bulk crystal in our DFT code (32 atoms): 12 s on 60 vCPUs (AMD EPYC).", "HSE06 band edges of a bulk crystal in our DFT code (5 atoms): 7 s on 16 vCPUs (AMD EPYC).", "r²SCAN+rVV10 relaxation of a slab in our DFT code, 3 runs (105 to 297 atoms): 125 to 1,509 s each on 16 vCPUs (AMD EPYC).", "r²SCAN+rVV10 single point of a slab in our DFT code (297 atoms): 592 s on 60 vCPUs (Intel Xeon).", "r²SCAN+rVV10 single point of a slab in our DFT code, 2 runs (105 to 192 atoms): 134 to 216 s each on 16 vCPUs (AMD EPYC).", "HSE06 band edges of La₂SiO₅, at listed points and over the zone, in our DFT code (32 atoms): 32 s on 16 vCPUs (AMD EPYC).", "HSE06 band edges of Ca₃BiN, at listed points and over the zone, in our DFT code (5 atoms): 8 s on 16 vCPUs (AMD EPYC).", "HSE06 band edges of Ca₃BiN over the zone, without and with spin–orbit coupling, each started from r²SCAN, in our DFT code (5 atoms): 58 s on 16 vCPUs (Intel Xeon)."]}